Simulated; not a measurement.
{"material": "P6₃/mmc PtSb(10-11) on F-43m ZnTe(110)", "family": "metals on semiconductors and insulators", "design": {"substrate": "ZnTe", "film": "PtSb", "fit": 1}, "method": "One abrupt interface between two stoichiometric slabs in vacuum, at 0 K, with the film strained to the substrate. Indices are on the axes of each space group's standard setting. Each crystal was relaxed beforehand in r²SCAN+rVV10 in VASP. The learned potential PET-MAD ranked its faces and endings, and with D3 chose the arrangement, and but for magnetic metals and some other magnets set the film's thinning and inner displacements and each slab's far face, which DFT holds as they are. r²SCAN+rVV10 in our DFT code (PAW, 480 eV, dipole correction) relaxed up to 6 Å on each side of the interface, and the same atoms of each slab alone, for up to three pairs of endings. The values are those of the pair with the highest work of separation less the cost of its two cuts, which is the potential's less what the bare slabs gain in DFT. Band edges are those of the unstrained bulk crystals in HSE06, plus any spin–orbit shift from r²SCAN in VASP, lined up by the atoms' potentials in each slab's middle, and followed to the interface along any field there.", "check_against_measurements": {"summary": "The barriers were compared with published measurements on 249 pairs, whatever face was measured and with a pair's two barriers related by its measured gap, and were 0.45 eV off for electrons and 0.53 for holes (root mean square), with the largest misses on wide gaps. Their differences between two substrates under one metal beat predicting none, though for electrons only narrowly without the gaps of over 5 eV, but those between two metals on one substrate didn't: they were 0.44 eV off against 0.38, though 70% of those measured at 0.2 eV or more had the right sign. The works were compared with those of 62 pairs, mostly from liquid drops on ceramics or glass and then raised by 28% (the median by which the solid metals' calculated surface energies exceed their liquids' measured surface tensions), and were 0.76 J/m² too high on average, most of all on nitrides, SiC and diamond, and their differences were worse than predicting none (1.04 against 0.54 J/m²). The dipole is unchecked. Where two metals' barriers were calculated to differ by 0.65 eV or more, the measured difference was typically a third of that, so a ranking of metals is the calculation's, and may not hold in real contacts. The 25 electron barriers that were calculated at 0.6 eV or less, with 1.5 eV or more for holes, were 0.5 eV too low on average. About a fifth of the library was added after this comparison: most of its magnets, ordered alloys and semimetals, every crystal of over 24 atoms, and those with Pr, Nd or a noble gas. Eleven electron barriers with those metals, seven of them Cr's, were then 0.77 eV off, or 0.43 without Cr on BN, which was 2.2 eV too low. Three more were stopped unfinished.", "properties": {"electron barrier": {"bar": "missed, with an error in a change of substrate of 0.63 eV, against a bar of 0.40 and 1.31 for predicting no change", "least_change_taken_as_resolved": "0.65 eV"}, "hole barrier": {"bar": "missed, with an error in a change of substrate of 0.80 eV, against a bar of 0.40 and 1.71 for predicting no change", "least_change_taken_as_resolved": "0.8 eV"}}, "failed": {"a barrier's change between two metals on one substrate": "an error of 0.44 eV, against a bar of 0.40 and 0.38 for predicting no change", "work of separation": "an error in a change of 1.04 J/m², against a bar of 0.45 and 0.54 for predicting no change"}}, "known_limit": "Against measurements of liquid metals on crystals with a gap, this method's works of separation did worse than predicting no change. They are those of ideal, clean faces, and can be many times the measured ones, above all on diamond, SiC and nitrides. Our DFT code often warns that a k-mesh, which is shifted off Γ, lacks the crystal's symmetry. For 107 bulk crystals with that warning, the HSE06 gaps were within 0.1 eV of VASP's. Its effect on the slabs is untested.", "warnings": ["Nothing tests how far the two crystals would react in time, or whether this interface could be grown. Other faces, endings or oxygen contents can give very different values."], "substrate": {"formula": "ZnTe", "space_group": "F-43m", "lattice_lengths_A": [6.085, 6.085, 6.085], "face": "(110)", "cells_in_the_ending": 1, "outer_planes_before_relaxing": "ZnTe, ZnTe at 2.2 Å", "on_the_relaxed_bare_face": "each element's outermost atom lies at a depth of 0.0 Å for Te and 0.7 Å for Zn", "hse06_gap_eV": 2.03, "r2scan_rvv10_gap_without_spin_orbit_coupling_eV": 1.83, "spin_orbit_coupling_included": true, "bare_ionisation_energy_eV": 5.37, "bare_electron_affinity_eV": 3.34}, "film": {"formula": "PtSb", "space_group": "P6_3/mmc", "lattice_lengths_A": [4.16, 4.16, 5.52], "face": "(10-11)", "cells_in_the_ending": 1, "outer_planes_before_relaxing": "Pt, PtSb at 1.4 Å, Sb at 1.8 Å", "on_the_relaxed_bare_face": "each element's outermost atom lies at a depth of 0.0 Å for Pt and 0.8 Å for Sb", "note": "The lattice lengths are the unstrained crystal's, and the bare levels the strained film's.", "bare_work_function_eV": 5.0}, "fit": "6 cells of PtSb(10-11) on 6 of ZnTe(110), with [1-210] along [001], in 157.1 Å² and 204 atoms; the film is strained by −2.1% and −2.5% in the plane and +3.5% along its normal", "values": {"electron_barrier_eV": 1.26, "hole_barrier_eV": 0.77, "work_of_separation_J_per_m2": 0.95, "shortest_distance_across_A": 2.49, "interface_dipole_eV": 0.4}, "standard_errors": {}, "definitions": {"electron_barrier_eV": "The substrate's conduction edge less the Fermi level.", "hole_barrier_eV": "The Fermi level less the substrate's valence edge.", "work_of_separation_J_per_m2": "The energy to part the interface into two relaxed slabs, with the film still strained.", "shortest_distance_across_A": "The shortest distance between an atom of the substrate and one of the film.", "interface_dipole_eV": "How far joining raises the film's levels against the substrate's, from where a common vacuum level puts them."}, "search": ["the learned potential PET-MAD, with D3's dispersion, relaxed 32 placings of 2 pairs of endings, and has a work of separation of 1.02 J/m² for this one", "ZnTe ends, before relaxing and in one cell of its face, in ZnTe, ZnTe at 2.2 Å", "PtSb ends, before relaxing and in one cell of its face, in Pt, PtSb at 1.4 Å, Sb at 1.8 Å"], "other_endings": ["in the same DFT with PtSb ending in PtSb, Sb at 0.5 Å, Pt at 1.8 Å, which ranks 0.49 J/m² behind: electron barrier 1.24 eV, hole barrier 0.80 eV, dipole +0.12 eV and work of separation 0.45 J/m², with a bare work function of 4.69 eV for PtSb and Pt–Zn nearest across (its joined cell's furthest atom, of Zn, moved 1.21 Å; less sure, for a rearranged joined cell)"], "bonding": "shortest distance across 2.49 Å (Pt–Zn, the film's atom first); contacts within 1.17 times their covalent radii and 0.7 Å of both atoms' shortest: Pt–Zn 6.4 per nm² at 2.49–2.82 Å, Pt–Te 5.7 per nm² at 2.58–3.08 Å, Sb–Zn 0.6 per nm² at 2.93 Å", "structure": {"cell_A": [[0.0, 12.171, 0.0], [-12.909, 0.0, 0.0], [0.0, 0.0, 43.2]], "symbols": "Zn Te Zn Te Zn Te Zn Te Zn Te Zn Te Zn Te Zn Te Zn Te Zn Te Zn Te Zn Te Zn Te Zn Te Zn Te Zn Te Zn Te Zn Te Zn Te Zn Te Zn Te Zn Te Zn Te Zn Te Zn Te Zn Te Zn Te Zn Te Zn Te Zn Te Zn Te Zn Te Zn Te Zn Te Zn Te Zn Te Zn Te Zn Te Zn Te Zn Te Zn Te Zn Te Zn Te Zn Te Zn Te Zn Te Zn Te Zn Te Zn Te Zn Te Zn Te Zn Te Zn Te Zn Te Sb Pt Sb Pt Sb Pt Sb Pt Sb Pt Sb Pt Sb Pt Sb Pt Sb Pt Sb Pt Sb Pt Sb Pt Sb Pt Sb Pt Sb Pt Sb Pt Sb Pt Sb Pt Sb Pt Sb Pt Sb Pt Sb Pt Sb Pt Sb Pt Sb Pt Sb Pt Sb Pt Sb Pt Sb Pt Sb Pt Sb Pt Sb Pt Sb Pt Sb Pt Sb Pt Sb Pt Sb Pt Sb Pt Sb Pt Sb Pt Sb Pt Sb Pt Sb Pt Sb Pt Sb Pt Sb Pt Sb Pt Sb Pt", "substrate_atoms": 108, "positions_from_the_learned_potential_A": [[-8.61, 11.7, 7.31], [-6.46, 4.4, 6.59], [-6.46, 3.06, 8.85], [-8.61, 1.53, 8.95], [-8.61, 6.07, 11.1], [-6.45, 4.55, 11.06], [-6.45, 3.04, 13.22], [-8.61, 1.52, 13.22], [-8.61, 0.0, 15.37], [-6.45, 4.56, 15.37], [-6.45, 3.04, 17.52], [-8.61, 1.52, 17.52], [-8.58, 0.05, 19.73], [-6.48, 4.57, 19.65], [-6.54, 3.01, 21.77], [-8.65, 1.44, 22.0], [-9.38, 0.03, 24.33], [-5.83, 4.81, 23.57], [-8.61, 5.62, 7.31], [-6.46, 10.49, 6.59], [-6.46, 9.14, 8.85], [-8.61, 7.61, 8.95], [-8.61, 12.16, 11.1], [-6.45, 10.63, 11.06], [-6.45, 9.13, 13.22], [-8.61, 7.61, 13.22], [-8.61, 6.09, 15.37], [-6.45, 10.65, 15.37], [-6.45, 9.13, 17.52], [-8.61, 7.61, 17.52], [-8.64, 6.05, 19.63], [-6.41, 10.69, 19.64], [-6.36, 9.04, 21.64], [-8.58, 7.63, 21.74], [-7.86, 6.55, 24.04], [-7.2, 10.34, 23.85], [-4.31, 11.7, 7.31], [-2.15, 4.4, 6.59], [-2.15, 3.06, 8.85], [-4.31, 1.53, 8.95], [-4.3, 6.07, 11.1], [-2.15, 4.55, 11.06], [-2.15, 3.04, 13.22], [-4.3, 1.52, 13.22], [-4.3, 0.0, 15.37], [-2.15, 4.56, 15.37], [-2.15, 3.04, 17.52], [-4.3, 1.52, 17.52], [-4.26, 0.02, 19.68], [-2.22, 4.63, 19.62], [-2.21, 2.99, 21.62], [-4.4, 1.5, 21.87], [-5.18, 0.02, 24.0], [-1.46, 4.27, 23.87], [-4.31, 5.62, 7.31], [-2.15, 10.49, 6.59], [-2.15, 9.14, 8.85], [-4.31, 7.61, 8.95], [-4.3, 12.16, 11.1], [-2.15, 10.63, 11.06], [-2.15, 9.13, 13.22], [-4.3, 7.61, 13.22], [-4.3, 6.09, 15.37], [-2.15, 10.65, 15.37], [-2.15, 9.13, 17.52], [-4.3, 7.61, 17.52], [-4.35, 6.16, 19.74], [-2.11, 10.67, 19.67], [-2.16, 9.2, 21.84], [-4.18, 7.58, 21.99], [-3.45, 6.16, 24.37], [-2.75, 10.84, 23.88], [-0.01, 11.7, 7.31], [-10.76, 4.4, 6.59], [-10.76, 3.06, 8.85], [-0.0, 1.53, 8.95], [-12.91, 6.07, 11.1], [-10.76, 4.55, 11.06], [-10.76, 3.04, 13.22], [0.0, 1.52, 13.22], [0.0, 0.0, 15.37], [-10.76, 4.56, 15.37], [-10.76, 3.04, 17.52], [0.0, 1.52, 17.52], [-12.87, 12.16, 19.64], [-10.78, 4.55, 19.71], [-10.68, 3.07, 21.9], [-0.0, 1.6, 21.71], [-0.66, 0.54, 24.02], [-10.04, 4.63, 24.04], [-0.01, 5.62, 7.31], [-10.76, 10.49, 6.59], [-10.76, 9.14, 8.85], [-0.0, 7.61, 8.95], [-12.91, 12.16, 11.1], [-10.76, 10.63, 11.06], [-10.76, 9.13, 13.22], [0.0, 7.61, 13.22], [0.0, 6.09, 15.37], [-10.76, 10.65, 15.37], [-10.76, 9.13, 17.52], [0.0, 7.61, 17.52], [-0.02, 6.08, 19.66], [-10.71, 10.68, 19.64], [-10.78, 9.07, 21.7], [-0.0, 7.59, 21.8], [-12.24, 6.0, 23.77], [-11.49, 10.72, 23.67], [-8.87, 2.38, 36.61], [-10.66, 4.4, 36.12], [-12.32, 2.38, 36.14], [-8.23, 4.41, 34.81], [-10.59, 4.41, 33.49], [-12.37, 2.38, 33.29], [-7.71, 2.38, 33.01], [-10.08, 2.38, 31.7], [-12.45, 2.39, 30.41], [-7.82, 2.38, 30.13], [-9.58, 4.4, 29.78], [-11.98, 4.41, 28.54], [-7.84, 2.33, 27.2], [-9.75, 4.37, 26.94], [-11.46, 2.31, 26.64], [-7.37, 4.42, 25.63], [-2.41, 4.41, 36.61], [-4.2, 6.43, 36.12], [-5.86, 4.41, 36.14], [-1.77, 6.43, 34.81], [-4.14, 6.44, 33.49], [-5.91, 4.41, 33.29], [-1.26, 4.41, 33.01], [-3.63, 4.41, 31.7], [-6.04, 4.41, 30.46], [-1.32, 4.41, 30.2], [-3.13, 6.44, 29.85], [-5.51, 6.45, 28.6], [-1.53, 4.44, 27.46], [-3.32, 6.45, 26.94], [-5.06, 4.39, 26.86], [-0.97, 6.42, 25.61], [-8.87, 10.49, 36.61], [-10.66, 0.35, 36.12], [-12.32, 10.49, 36.14], [-8.23, 0.35, 34.81], [-10.59, 0.35, 33.49], [-12.37, 10.5, 33.29], [-7.71, 10.5, 33.01], [-10.08, 10.5, 31.7], [-12.49, 10.5, 30.46], [-7.77, 10.49, 30.15], [-9.55, 0.35, 29.88], [-11.89, 0.38, 28.61], [-7.94, 10.49, 27.42], [-9.65, 0.35, 26.89], [-11.39, 10.47, 26.95], [-7.16, 0.31, 25.58], [-2.41, 0.35, 36.61], [-4.2, 2.38, 36.12], [-5.86, 0.35, 36.14], [-1.77, 2.38, 34.81], [-4.14, 2.38, 33.49], [-5.91, 0.35, 33.29], [-1.26, 0.35, 33.01], [-3.63, 0.36, 31.7], [-6.02, 0.34, 30.44], [-1.33, 0.36, 30.14], [-3.12, 2.38, 29.93], [-5.53, 2.37, 28.67], [-1.37, 0.37, 27.33], [-3.24, 2.41, 27.2], [-4.88, 0.39, 26.86], [-0.99, 2.38, 25.71], [-8.87, 6.44, 36.61], [-10.66, 8.46, 36.12], [-12.32, 6.44, 36.14], [-8.23, 8.46, 34.81], [-10.59, 8.47, 33.49], [-12.37, 6.44, 33.29], [-7.71, 6.44, 33.01], [-10.08, 6.44, 31.7], [-12.48, 6.42, 30.46], [-7.8, 6.44, 30.15], [-9.58, 8.47, 29.91], [-11.98, 8.42, 28.67], [-7.92, 6.44, 27.34], [-9.71, 8.44, 27.14], [-11.51, 6.48, 26.77], [-7.41, 8.44, 25.7], [-2.41, 8.46, 36.61], [-4.2, 10.49, 36.12], [-5.86, 8.46, 36.14], [-1.77, 10.49, 34.81], [-4.14, 10.5, 33.49], [-5.91, 8.47, 33.29], [-1.26, 8.47, 33.01], [-3.63, 8.47, 31.7], [-5.99, 8.48, 30.39], [-1.36, 8.46, 30.15], [-3.1, 10.49, 29.81], [-5.45, 10.47, 28.52], [-1.39, 8.45, 27.22], [-3.1, 10.48, 26.91], [-4.97, 8.48, 26.63], [-0.62, 10.52, 25.51]], "relaxed_positions_A": [[-8.61, 11.7, 7.31], [-6.46, 4.4, 6.59], [-6.46, 3.06, 8.85], [-8.61, 1.53, 8.95], [-8.61, 6.07, 11.1], [-6.45, 4.55, 11.06], [-6.45, 3.04, 13.22], [-8.61, 1.52, 13.22], [-8.61, 0.0, 15.37], [-6.45, 4.56, 15.37], [-6.45, 3.04, 17.52], [-8.61, 1.52, 17.52], [-8.58, 0.05, 19.75], [-6.49, 4.57, 19.65], [-6.55, 2.98, 21.75], [-8.66, 1.42, 22.01], [-9.41, 0.03, 24.39], [-5.85, 4.78, 23.58], [-8.61, 5.62, 7.31], [-6.46, 10.49, 6.59], [-6.46, 9.14, 8.85], [-8.61, 7.61, 8.95], [-8.61, 12.16, 11.1], [-6.45, 10.63, 11.06], [-6.45, 9.13, 13.22], [-8.61, 7.61, 13.22], [-8.61, 6.09, 15.37], [-6.45, 10.65, 15.37], [-6.45, 9.13, 17.52], [-8.61, 7.61, 17.52], [-8.65, 6.05, 19.65], [-6.41, 10.68, 19.65], [-6.33, 9.03, 21.67], [-8.57, 7.63, 21.74], [-7.86, 6.57, 24.05], [-7.28, 10.34, 23.83], [-4.31, 11.7, 7.31], [-2.15, 4.4, 6.59], [-2.15, 3.06, 8.85], [-4.31, 1.53, 8.95], [-4.3, 6.07, 11.1], [-2.15, 4.55, 11.06], [-2.15, 3.04, 13.22], [-4.3, 1.52, 13.22], [-4.3, 0.0, 15.37], [-2.15, 4.56, 15.37], [-2.15, 3.04, 17.52], [-4.3, 1.52, 17.52], [-4.26, 0.0, 19.68], [-2.23, 4.62, 19.61], [-2.22, 2.98, 21.61], [-4.4, 1.48, 21.85], [-5.1, -0.02, 23.97], [-1.49, 4.29, 23.84], [-4.31, 5.62, 7.31], [-2.15, 10.49, 6.59], [-2.15, 9.14, 8.85], [-4.31, 7.61, 8.95], [-4.3, 12.16, 11.1], [-2.15, 10.63, 11.06], [-2.15, 9.13, 13.22], [-4.3, 7.61, 13.22], [-4.3, 6.09, 15.37], [-2.15, 10.65, 15.37], [-2.15, 9.13, 17.52], [-4.3, 7.61, 17.52], [-4.36, 6.16, 19.75], [-2.1, 10.66, 19.66], [-2.16, 9.18, 21.83], [-4.17, 7.55, 22.0], [-3.5, 6.05, 24.46], [-2.75, 10.8, 23.85], [-0.01, 11.7, 7.31], [-10.76, 4.4, 6.59], [-10.76, 3.06, 8.85], [-0.0, 1.53, 8.95], [-12.91, 6.07, 11.1], [-10.76, 4.55, 11.06], [-10.76, 3.04, 13.22], [0.0, 1.52, 13.22], [0.0, 0.0, 15.37], [-10.76, 4.56, 15.37], [-10.76, 3.04, 17.52], [0.0, 1.52, 17.52], [-12.85, 12.15, 19.66], [-10.79, 4.54, 19.71], [-10.67, 3.06, 21.91], [-0.01, 1.6, 21.71], [-0.69, 0.54, 24.02], [-10.05, 4.62, 24.07], [-0.01, 5.62, 7.31], [-10.76, 10.49, 6.59], [-10.76, 9.14, 8.85], [-0.0, 7.61, 8.95], [-12.91, 12.16, 11.1], [-10.76, 10.63, 11.06], [-10.76, 9.13, 13.22], [0.0, 7.61, 13.22], [0.0, 6.09, 15.37], [-10.76, 10.65, 15.37], [-10.76, 9.13, 17.52], [0.0, 7.61, 17.52], [-0.02, 6.07, 19.66], [-10.7, 10.66, 19.66], [-10.78, 9.08, 21.76], [0.0, 7.58, 21.8], [-12.24, 6.01, 23.8], [-11.51, 10.75, 23.73], [-8.83, 2.38, 36.64], [-10.62, 4.4, 36.15], [-12.28, 2.38, 36.16], [-8.19, 4.41, 34.84], [-10.55, 4.41, 33.51], [-12.33, 2.38, 33.32], [-7.67, 2.38, 33.04], [-10.04, 2.38, 31.72], [-12.44, 2.4, 30.45], [-7.82, 2.38, 30.15], [-9.59, 4.39, 29.8], [-12.0, 4.39, 28.54], [-7.82, 2.3, 27.18], [-9.73, 4.38, 26.99], [-11.46, 2.31, 26.61], [-7.4, 4.42, 25.61], [-2.37, 4.41, 36.64], [-4.16, 6.43, 36.15], [-5.82, 4.41, 36.16], [-1.73, 6.43, 34.84], [-4.1, 6.44, 33.51], [-5.87, 4.41, 33.32], [-1.22, 4.41, 33.04], [-3.59, 4.41, 31.72], [-6.04, 4.42, 30.49], [-1.32, 4.42, 30.23], [-3.14, 6.44, 29.85], [-5.55, 6.46, 28.62], [-1.54, 4.46, 27.47], [-3.33, 6.47, 26.99], [-5.07, 4.39, 26.89], [-0.96, 6.39, 25.65], [-8.83, 10.49, 36.64], [-10.62, 0.35, 36.15], [-12.28, 10.49, 36.16], [-8.19, 0.35, 34.84], [-10.55, 0.35, 33.51], [-12.33, 10.5, 33.32], [-7.67, 10.49, 33.04], [-10.04, 10.5, 31.72], [-12.48, 10.51, 30.48], [-7.77, 10.49, 30.17], [-9.54, 0.36, 29.87], [-11.9, 0.42, 28.66], [-7.93, 10.51, 27.41], [-9.64, 0.36, 26.94], [-11.43, 10.49, 26.97], [-7.1, 0.28, 25.54], [-2.37, 0.35, 36.64], [-4.16, 2.38, 36.15], [-5.82, 0.35, 36.16], [-1.73, 2.38, 34.84], [-4.1, 2.38, 33.51], [-5.87, 0.35, 33.32], [-1.22, 0.35, 33.04], [-3.59, 0.35, 31.72], [-6.0, 0.33, 30.47], [-1.34, 0.37, 30.15], [-3.12, 2.39, 29.92], [-5.55, 2.38, 28.7], [-1.35, 0.4, 27.31], [-3.24, 2.43, 27.21], [-4.87, 0.4, 26.87], [-0.99, 2.41, 25.68], [-8.83, 6.43, 36.64], [-10.62, 8.46, 36.15], [-12.28, 6.43, 36.16], [-8.19, 8.46, 34.84], [-10.55, 8.47, 33.51], [-12.33, 6.44, 33.32], [-7.67, 6.44, 33.04], [-10.04, 6.44, 31.72], [-12.46, 6.42, 30.47], [-7.81, 6.45, 30.16], [-9.58, 8.47, 29.92], [-12.0, 8.44, 28.71], [-7.92, 6.46, 27.32], [-9.72, 8.47, 27.19], [-11.5, 6.5, 26.79], [-7.45, 8.46, 25.68], [-2.37, 8.46, 36.64], [-4.16, 10.49, 36.15], [-5.82, 8.46, 36.16], [-1.73, 10.49, 34.84], [-4.1, 10.5, 33.51], [-5.87, 8.47, 33.32], [-1.22, 8.47, 33.04], [-3.59, 8.47, 31.72], [-5.98, 8.48, 30.42], [-1.37, 8.44, 30.16], [-3.1, 10.49, 29.85], [-5.47, 10.48, 28.53], [-1.37, 8.44, 27.22], [-3.08, 10.49, 27.06], [-4.98, 8.49, 26.62], [-0.67, 10.56, 25.54]], "largest_force_eV_per_A": 0.075}, "run_times": ["structure search with the learned potential PET-MAD and D3 (204 atoms): 370 s on 16 vCPUs (AMD EPYC).", "r²SCAN+rVV10 potentials and edges of a bulk crystal in our DFT code (2 atoms): 4 s on 16 vCPUs (AMD EPYC).", "HSE06 band edges of a bulk crystal in our DFT code (2 atoms): 26 s on 16 vCPUs (Intel Xeon).", "r²SCAN+rVV10 relaxation of a slab in our DFT code, 5 runs (96 to 204 atoms): 139 to 909 s each on 16 vCPUs (AMD EPYC, Intel Xeon).", "r²SCAN+rVV10 single point of a slab in our DFT code, 2 runs (204 atoms): 652 to 830 s each on 60 vCPUs (AMD EPYC).", "r²SCAN+rVV10 single point of a slab in our DFT code, 3 runs (96 to 108 atoms): 262 to 319 s each on 16 vCPUs (AMD EPYC, Intel Xeon)."]}